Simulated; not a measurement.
{"material": "R-3m CdCN₂(11-20) on P6₃/mmc MoS₂(0001)", "family": "junctions of semiconductors and insulators", "design": {"substrate": "MoS2", "film": "CdCN2", "fit": 1}, "method": "One abrupt interface between two stoichiometric slabs in vacuum, at 0 K, with the film strained to the substrate. Indices are on the axes of each space group's standard setting. Each crystal was relaxed beforehand in r²SCAN+rVV10 in VASP. The learned potential PET-MAD ranked its faces and endings, and with D3 chose the arrangement, and but for magnetic metals and some other magnets set the film's thinning and inner displacements and each slab's far face, which DFT holds as they are. r²SCAN+rVV10 in our DFT code (PAW, 480 eV, dipole correction) relaxed up to 6 Å on each side of the interface, and the same atoms of each slab alone, for up to three pairs of endings. The values are those of the pair with the highest work of separation less the cost of its two cuts, which is the potential's less what the bare slabs gain in DFT. Band edges are those of the unstrained bulk crystals in HSE06, plus any spin–orbit shift from r²SCAN in VASP, lined up by the atoms' potentials in each slab's middle, and followed to the interface along any field there.", "check_against_measurements": {"summary": "The valence offsets were compared with published measurements on 103 pairs, whatever face was measured, and the conduction offsets on 40, many of them derived from measured gaps. They were 0.91 and 0.93 eV off (root mean square). Half of the valence offsets were within 0.38 eV, but 19 missed by over 1 eV, and the worst by 3.9 eV. Sorted afterwards, those with a face that is said to be made neutral by a partly filled plane, or with a warning of a field, did no better than predicting no change, and those with a gap of over 6 eV were about 1.2 eV off. The work and the dipole are unchecked. About a fifth of the library was added after this comparison: most of its magnets, ordered alloys and semimetals, every crystal of over 24 atoms, and those with Pr, Nd or a noble gas.", "properties": {"valence offset": {"bar": "missed, with a mean error in a change of 0.92 eV, against a bar of 0.35 and 1.76 for predicting no change", "least_change_taken_as_resolved": "0.95 eV"}, "conduction offset": {"bar": "missed, with a mean error in a change of 0.70 eV, against a bar of 0.35 and 1.42 for predicting no change", "least_change_taken_as_resolved": "0.95 eV"}}}, "known_limit": "Our DFT code often warns that a k-mesh, which is shifted off Γ, lacks the crystal's symmetry. For 107 bulk crystals with that warning, the HSE06 gaps were within 0.1 eV of VASP's. Its effect on the slabs is untested.", "warnings": ["Nothing tests how far the two crystals would react in time, or whether this interface could be grown. Other faces, endings or oxygen contents can give very different values."], "substrate": {"formula": "MoS2", "space_group": "P6_3/mmc", "lattice_lengths_A": [3.175, 3.175, 12.402], "face": "(0001)", "cells_in_the_ending": 1, "outer_planes_before_relaxing": "S, Mo at 1.6 Å", "on_the_relaxed_bare_face": "each element's outermost atom lies at a depth of 0.0 Å for S and 1.6 Å for Mo", "hse06_gap_eV": 1.45, "r2scan_rvv10_gap_without_spin_orbit_coupling_eV": 1.01, "spin_orbit_coupling_included": true, "bare_ionisation_energy_eV": 5.73, "bare_electron_affinity_eV": 4.29}, "film": {"formula": "CdCN2", "space_group": "R-3m", "lattice_lengths_A": [3.533, 3.533, 14.586], "face": "(11-20)", "cells_in_the_ending": 1, "outer_planes_before_relaxing": "CdCN₂, CdCN₂ at 1.8 Å", "on_the_relaxed_bare_face": "each element's outermost atom lies at a depth of 0.0 Å for C, 0.0 Å for N and 0.1 Å for Cd", "note": "The lattice lengths are the unstrained crystal's, and the bare levels the strained film's.", "hse06_gap_eV": 3.6, "r2scan_rvv10_gap_without_spin_orbit_coupling_eV": 2.73, "spin_orbit_coupling_included": true, "bare_ionisation_energy_eV": 5.48, "bare_electron_affinity_eV": 1.88}, "fit": "3 cells of CdCN₂(11-20) on 10 of MoS₂(0001), with [2-201] along [11-20], in 87.3 Å² and 252 atoms; the film is strained by +1.7% and −3.8% in the plane and +0.9% along its normal", "values": {"valence_offset_eV": 0.41, "conduction_offset_eV": 2.56, "work_of_separation_J_per_m2": 0.37, "shortest_distance_across_A": 2.94, "interface_dipole_eV": 0.16, "alignment": "staggered (type II), with the lower conduction edge in MoS₂ and the higher valence edge in CdCN₂"}, "standard_errors": {}, "definitions": {"valence_offset_eV": "The film's valence edge less the substrate's.", "conduction_offset_eV": "The film's conduction edge less the substrate's.", "work_of_separation_J_per_m2": "The energy to part the interface into two relaxed slabs, with the film still strained.", "shortest_distance_across_A": "The shortest distance between an atom of the substrate and one of the film.", "interface_dipole_eV": "How far joining raises the film's levels against the substrate's, from where a common vacuum level puts them."}, "search": ["the learned potential PET-MAD, with D3's dispersion, relaxed 32 placings, and has a work of separation of 0.43 J/m² for this one", "MoS₂ ends, before relaxing and in one cell of its face, in S, Mo at 1.6 Å", "CdCN₂ ends, before relaxing and in one cell of its face, in CdCN₂, CdCN₂ at 1.8 Å"], "other_endings": [], "bonding": "shortest distance across 2.94 Å (Cd–S, the film's atom first); contacts within 1.17 times their covalent radii and 0.7 Å of both atoms' shortest: none", "structure": {"cell_A": [[-6.35, 0.0, 0.0], [-1.587, -13.747, 0.0], [0.0, 0.0, 56.0]], "symbols": "S Mo S S Mo S S Mo S S Mo S S Mo S S Mo S S Mo S S Mo S S Mo S S Mo S S Mo S S Mo S S Mo S S Mo S S Mo S S Mo S S Mo S S Mo S S Mo S S Mo S S Mo S S Mo S S Mo S S Mo S S Mo S S Mo S S Mo S S Mo S S Mo S S Mo S S Mo S S Mo S S Mo S S Mo S S Mo S S Mo S S Mo S S Mo S S Mo S S Mo S Cd C N N Cd C N N Cd C N N Cd C N N Cd C N N Cd C N N Cd C N N Cd C N N Cd C N N Cd C N N Cd C N N Cd C N N Cd C N N Cd C N N Cd C N N Cd C N N Cd C N N Cd C N N Cd C N N Cd C N N Cd C N N Cd C N N Cd C N N Cd C N N Cd C N N Cd C N N Cd C N N Cd C N N Cd C N N Cd C N N Cd C N N Cd C N N Cd C N N", "substrate_atoms": 120, "positions_from_the_learned_potential_A": [[-4.76, -10.08, 6.92], [-6.35, -9.16, 8.48], [-4.76, -10.08, 10.04], [-6.35, -9.16, 13.09], [-4.76, -10.08, 14.64], [-6.35, -9.16, 16.2], [-4.76, -10.08, 19.29], [-6.35, -9.16, 20.84], [-4.76, -10.08, 22.4], [-6.36, -9.16, 25.44], [-4.77, -10.09, 26.98], [-6.35, -9.17, 28.55], [-1.59, -10.08, 6.92], [-3.18, -9.16, 8.48], [-1.59, -10.08, 10.04], [-3.17, -9.16, 13.09], [-1.59, -10.08, 14.64], [-3.17, -9.16, 16.2], [-1.59, -10.08, 19.29], [-3.17, -9.16, 20.84], [-1.59, -10.08, 22.4], [-3.18, -9.17, 25.42], [-1.6, -10.08, 26.99], [-3.19, -9.16, 28.52], [-3.18, -7.33, 6.92], [-4.76, -6.42, 8.48], [-3.18, -7.33, 10.04], [-4.76, -6.42, 13.09], [-3.17, -7.33, 14.64], [-4.76, -6.42, 16.2], [-3.17, -7.33, 19.29], [-4.76, -6.42, 20.84], [-3.17, -7.33, 22.4], [-4.77, -6.41, 25.44], [-3.17, -7.33, 26.97], [-4.75, -6.42, 28.56], [-4.76, -4.58, 6.92], [-6.35, -3.67, 8.48], [-4.76, -4.58, 10.04], [-6.35, -3.67, 13.09], [-4.76, -4.58, 14.64], [-6.35, -3.67, 16.2], [-4.76, -4.58, 19.29], [-6.35, -3.67, 20.84], [-4.76, -4.58, 22.4], [-6.35, -3.67, 25.43], [-4.77, -4.58, 27.01], [-6.36, -3.65, 28.54], [-6.35, -7.33, 6.92], [-1.59, -6.42, 8.48], [-6.35, -7.33, 10.04], [-1.59, -6.42, 13.09], [-6.35, -7.33, 14.64], [-1.59, -6.42, 16.2], [-6.35, -7.33, 19.29], [-1.59, -6.42, 20.84], [-6.35, -7.33, 22.4], [-1.58, -6.41, 25.43], [-6.35, -7.33, 26.99], [-1.59, -6.42, 28.53], [-1.59, -4.58, 6.92], [-3.18, -3.67, 8.48], [-1.59, -4.58, 10.04], [-3.17, -3.67, 13.09], [-1.59, -4.58, 14.64], [-3.17, -3.67, 16.2], [-1.59, -4.58, 19.29], [-3.17, -3.67, 20.84], [-1.59, -4.58, 22.4], [-3.18, -3.67, 25.44], [-1.59, -4.58, 27.0], [-3.18, -3.67, 28.57], [-3.18, -1.83, 6.92], [-4.76, -0.92, 8.48], [-3.18, -1.83, 10.04], [-4.76, -0.92, 13.09], [-3.17, -1.83, 14.64], [-4.76, -0.92, 16.2], [-3.17, -1.83, 19.29], [-4.76, -0.92, 20.84], [-3.17, -1.83, 22.4], [-4.75, -0.92, 25.41], [-3.18, -1.84, 26.99], [-4.76, -0.91, 28.51], [-6.35, -1.83, 6.92], [-1.59, -0.92, 8.48], [-6.35, -1.83, 10.04], [-1.59, -0.92, 13.09], [-6.35, -1.83, 14.64], [-1.59, -0.92, 16.2], [-6.35, -1.83, 19.29], [-1.59, -0.92, 20.84], [-6.35, -1.83, 22.4], [-1.59, -0.92, 25.44], [-6.34, -1.83, 26.98], [-1.58, -0.92, 28.53], [-3.18, -12.83, 6.92], [-4.76, -11.91, 8.48], [-3.18, -12.83, 10.04], [-4.76, -11.91, 13.09], [-3.17, -12.83, 14.64], [-4.76, -11.91, 16.2], [-3.17, -12.83, 19.29], [-4.76, -11.91, 20.84], [-3.17, -12.83, 22.4], [-4.76, -11.92, 25.42], [-3.18, -12.82, 26.99], [-4.77, -11.92, 28.53], [-6.35, -12.83, 6.92], [-1.59, -11.91, 8.48], [-6.35, -12.83, 10.04], [-1.59, -11.91, 13.09], [-6.35, -12.83, 14.64], [-1.59, -11.91, 16.2], [-6.35, -12.83, 19.29], [-1.59, -11.91, 20.84], [-6.35, -12.83, 22.4], [-1.6, -11.91, 25.43], [-6.35, -12.83, 26.97], [-1.59, -11.92, 28.55], [-3.91, -5.38, 48.89], [-4.44, -0.8, 49.08], [-5.52, -1.37, 49.06], [-3.35, -0.22, 49.07], [-5.76, -3.1, 47.42], [-2.59, -3.1, 47.25], [-3.6, -3.78, 47.23], [-6.87, -11.57, 47.24], [-3.92, -5.39, 45.49], [-4.45, -0.81, 45.53], [-5.42, -1.56, 45.53], [-3.48, -0.05, 45.54], [-5.77, -3.1, 43.75], [-2.6, -3.1, 43.75], [-3.54, -3.88, 43.75], [-6.94, -11.49, 43.76], [-3.92, -5.39, 41.97], [-4.45, -0.81, 41.97], [-5.4, -1.59, 41.97], [-3.5, -0.03, 41.98], [-5.77, -3.1, 40.19], [-2.6, -3.1, 40.19], [-3.54, -3.88, 40.19], [-6.94, -11.49, 40.19], [-3.92, -5.39, 38.41], [-4.45, -0.81, 38.41], [-5.4, -1.59, 38.41], [-3.5, -0.03, 38.41], [-5.77, -3.1, 36.63], [-2.6, -3.1, 36.63], [-3.54, -3.88, 36.62], [-6.94, -11.49, 36.63], [-3.92, -5.39, 34.86], [-4.45, -0.8, 34.88], [-5.41, -1.56, 34.88], [-3.48, -0.05, 34.87], [-5.78, -3.1, 33.01], [-2.6, -3.09, 33.12], [-3.6, -3.8, 33.14], [-6.89, -11.54, 33.1], [-1.3, -0.81, 31.38], [-4.48, -0.81, 31.44], [-5.54, -1.43, 31.41], [-3.42, -0.19, 31.44], [-6.56, -9.97, 48.89], [-0.73, -5.38, 49.08], [-1.82, -5.96, 49.06], [-6.0, -4.81, 49.07], [-2.06, -7.68, 47.42], [-5.24, -7.68, 47.25], [-6.25, -8.37, 47.23], [-1.58, -2.41, 47.24], [-6.56, -9.97, 45.49], [-0.74, -5.39, 45.53], [-1.71, -6.15, 45.53], [-6.12, -4.64, 45.54], [-2.07, -7.68, 43.75], [-5.24, -7.68, 43.75], [-6.19, -8.46, 43.75], [-1.65, -2.32, 43.76], [-6.57, -9.98, 41.97], [-0.75, -5.39, 41.97], [-1.69, -6.17, 41.97], [-6.15, -4.61, 41.98], [-2.07, -7.68, 40.19], [-5.24, -7.68, 40.19], [-6.19, -8.46, 40.19], [-1.65, -2.32, 40.19], [-6.57, -9.98, 38.41], [-0.75, -5.39, 38.41], [-1.69, -6.17, 38.41], [-6.15, -4.61, 38.41], [-2.07, -7.68, 36.63], [-5.24, -7.68, 36.63], [-6.19, -8.46, 36.62], [-1.65, -2.32, 36.63], [-6.57, -9.98, 34.86], [-0.74, -5.39, 34.88], [-1.71, -6.15, 34.89], [-6.13, -4.63, 34.85], [-2.05, -7.68, 33.03], [-5.22, -7.68, 33.12], [-6.21, -8.4, 33.14], [-1.61, -2.38, 33.11], [-3.89, -5.38, 31.38], [-0.71, -5.36, 31.43], [-1.79, -5.93, 31.52], [-5.99, -4.78, 31.37], [-1.26, -0.8, 48.89], [-3.38, -9.97, 49.08], [-4.47, -10.54, 49.06], [-2.29, -9.39, 49.07], [-4.71, -12.26, 47.42], [-1.53, -12.26, 47.25], [-2.54, -12.95, 47.23], [-4.22, -6.99, 47.24], [-1.27, -0.81, 45.49], [-3.39, -9.97, 45.53], [-4.36, -10.73, 45.53], [-2.42, -9.22, 45.54], [-4.72, -12.27, 43.75], [-1.54, -12.27, 43.75], [-2.49, -13.05, 43.75], [-4.3, -6.91, 43.76], [-1.28, -0.81, 41.97], [-3.39, -9.97, 41.97], [-4.34, -10.75, 41.97], [-2.45, -9.2, 41.98], [-4.72, -12.27, 40.19], [-1.54, -12.27, 40.19], [-2.49, -13.05, 40.19], [-4.3, -6.91, 40.19], [-1.28, -0.81, 38.41], [-3.39, -9.97, 38.41], [-4.34, -10.75, 38.41], [-2.45, -9.2, 38.41], [-4.72, -12.27, 36.63], [-1.54, -12.27, 36.63], [-2.49, -13.05, 36.62], [-4.3, -6.91, 36.63], [-1.27, -0.8, 34.85], [-3.39, -9.98, 34.87], [-4.35, -10.74, 34.87], [-2.43, -9.22, 34.87], [-4.7, -12.25, 33.01], [-1.52, -12.26, 33.09], [-2.51, -12.98, 33.1], [-4.23, -6.95, 33.11], [-6.5, -9.95, 31.38], [-3.32, -9.96, 31.42], [-4.39, -10.56, 31.42], [-2.25, -9.35, 31.41]], "relaxed_positions_A": [[-4.76, -10.08, 6.92], [-6.35, -9.16, 8.48], [-4.76, -10.08, 10.04], [-6.35, -9.16, 13.09], [-4.76, -10.08, 14.64], [-6.35, -9.16, 16.2], [-4.76, -10.08, 19.29], [-6.35, -9.16, 20.84], [-4.76, -10.08, 22.4], [-6.34, -9.18, 25.5], [-4.74, -10.1, 27.04], [-6.33, -9.19, 28.61], [-1.59, -10.08, 6.92], [-3.18, -9.16, 8.48], [-1.59, -10.08, 10.04], [-3.17, -9.16, 13.09], [-1.59, -10.08, 14.64], [-3.17, -9.16, 16.2], [-1.59, -10.08, 19.29], [-3.17, -9.16, 20.84], [-1.59, -10.08, 22.4], [-3.16, -9.18, 25.49], [-1.58, -10.09, 27.05], [-3.17, -9.18, 28.59], [-3.18, -7.33, 6.92], [-4.76, -6.42, 8.48], [-3.18, -7.33, 10.04], [-4.76, -6.42, 13.09], [-3.17, -7.33, 14.64], [-4.76, -6.42, 16.2], [-3.17, -7.33, 19.29], [-4.76, -6.42, 20.84], [-3.17, -7.33, 22.4], [-4.74, -6.42, 25.5], [-3.15, -7.35, 27.04], [-4.73, -6.43, 28.62], [-4.76, -4.58, 6.92], [-6.35, -3.67, 8.48], [-4.76, -4.58, 10.04], [-6.35, -3.67, 13.09], [-4.76, -4.58, 14.64], [-6.35, -3.67, 16.2], [-4.76, -4.58, 19.29], [-6.35, -3.67, 20.84], [-4.76, -4.58, 22.4], [-6.32, -3.69, 25.49], [-4.74, -4.59, 27.06], [-6.33, -3.66, 28.61], [-6.35, -7.33, 6.92], [-1.59, -6.42, 8.48], [-6.35, -7.33, 10.04], [-1.59, -6.42, 13.09], [-6.35, -7.33, 14.64], [-1.59, -6.42, 16.2], [-6.35, -7.33, 19.29], [-1.59, -6.42, 20.84], [-6.35, -7.33, 22.4], [-1.56, -6.43, 25.49], [-6.33, -7.34, 27.05], [-1.56, -6.44, 28.59], [-1.59, -4.58, 6.92], [-3.18, -3.67, 8.48], [-1.59, -4.58, 10.04], [-3.17, -3.67, 13.09], [-1.59, -4.58, 14.64], [-3.17, -3.67, 16.2], [-1.59, -4.58, 19.29], [-3.17, -3.67, 20.84], [-1.59, -4.58, 22.4], [-3.16, -3.68, 25.51], [-1.56, -4.6, 27.05], [-3.15, -3.68, 28.62], [-3.18, -1.83, 6.92], [-4.76, -0.92, 8.48], [-3.18, -1.83, 10.04], [-4.76, -0.92, 13.09], [-3.17, -1.83, 14.64], [-4.76, -0.92, 16.2], [-3.17, -1.83, 19.29], [-4.76, -0.92, 20.84], [-3.17, -1.83, 22.4], [-4.73, -0.93, 25.48], [-3.16, -1.85, 27.05], [-4.74, -0.92, 28.58], [-6.35, -1.83, 6.92], [-1.59, -0.92, 8.48], [-6.35, -1.83, 10.04], [-1.59, -0.92, 13.09], [-6.35, -1.83, 14.64], [-1.59, -0.92, 16.2], [-6.35, -1.83, 19.29], [-1.59, -0.92, 20.84], [-6.35, -1.83, 22.4], [-1.57, -0.93, 25.5], [-6.32, -1.85, 27.04], [-1.55, -0.93, 28.6], [-3.18, -12.83, 6.92], [-4.76, -11.91, 8.48], [-3.18, -12.83, 10.04], [-4.76, -11.91, 13.09], [-3.17, -12.83, 14.64], [-4.76, -11.91, 16.2], [-3.17, -12.83, 19.29], [-4.76, -11.91, 20.84], [-3.17, -12.83, 22.4], [-4.74, -11.93, 25.49], [-3.16, -12.84, 27.05], [-4.75, -11.93, 28.6], [-6.35, -12.83, 6.92], [-1.59, -11.91, 8.48], [-6.35, -12.83, 10.04], [-1.59, -11.91, 13.09], [-6.35, -12.83, 14.64], [-1.59, -11.91, 16.2], [-6.35, -12.83, 19.29], [-1.59, -11.91, 20.84], [-6.35, -12.83, 22.4], [-1.57, -11.92, 25.5], [-6.33, -12.84, 27.04], [-1.56, -11.93, 28.62], [-3.92, -5.36, 49.02], [-4.44, -0.78, 49.21], [-5.53, -1.35, 49.2], [-3.36, -0.2, 49.21], [-5.77, -3.08, 47.55], [-2.6, -3.08, 47.38], [-3.61, -3.76, 47.36], [-6.88, -11.55, 47.38], [-3.92, -5.37, 45.63], [-4.45, -0.79, 45.67], [-5.42, -1.54, 45.67], [-3.48, -0.03, 45.68], [-5.78, -3.08, 43.89], [-2.61, -3.08, 43.89], [-3.55, -3.86, 43.89], [-6.95, -11.47, 43.89], [-3.93, -5.37, 42.11], [-4.46, -0.79, 42.11], [-5.4, -1.57, 42.11], [-3.51, -0.01, 42.11], [-5.78, -3.08, 40.33], [-2.61, -3.08, 40.33], [-3.55, -3.86, 40.32], [-6.95, -11.47, 40.33], [-3.93, -5.37, 38.54], [-4.46, -0.79, 38.54], [-5.4, -1.57, 38.54], [-3.51, -0.01, 38.55], [-5.78, -3.08, 36.76], [-2.61, -3.08, 36.76], [-3.55, -3.86, 36.76], [-6.95, -11.47, 36.76], [-3.93, -5.37, 35.01], [-4.46, -0.79, 35.0], [-5.43, -1.55, 35.0], [-3.5, -0.03, 34.99], [-5.8, -3.08, 33.18], [-2.62, -3.08, 33.23], [-3.61, -3.81, 33.24], [-6.91, -11.52, 33.21], [-1.31, -0.8, 31.52], [-4.48, -0.79, 31.54], [-5.55, -1.41, 31.56], [-3.42, -0.18, 31.51], [-6.56, -9.95, 49.02], [-0.74, -5.36, 49.21], [-1.83, -5.94, 49.2], [-6.0, -4.79, 49.21], [-2.07, -7.66, 47.55], [-5.24, -7.66, 47.38], [-6.25, -8.35, 47.36], [-1.58, -2.39, 47.38], [-6.57, -9.95, 45.63], [-0.75, -5.37, 45.67], [-1.72, -6.13, 45.67], [-6.13, -4.62, 45.68], [-2.08, -7.66, 43.89], [-5.25, -7.66, 43.89], [-6.2, -8.44, 43.89], [-1.66, -2.3, 43.89], [-6.57, -9.95, 42.11], [-0.75, -5.37, 42.11], [-1.7, -6.15, 42.11], [-6.16, -4.59, 42.11], [-2.08, -7.66, 40.33], [-5.25, -7.66, 40.33], [-6.2, -8.44, 40.32], [-1.66, -2.3, 40.33], [-6.57, -9.95, 38.54], [-0.75, -5.37, 38.54], [-1.7, -6.15, 38.54], [-6.16, -4.59, 38.55], [-2.08, -7.66, 36.76], [-5.25, -7.66, 36.76], [-6.2, -8.44, 36.76], [-1.66, -2.3, 36.76], [-6.58, -9.96, 35.0], [-0.76, -5.37, 35.0], [-1.72, -6.14, 35.0], [-6.15, -4.6, 35.0], [-2.08, -7.67, 33.19], [-5.25, -7.67, 33.24], [-6.23, -8.4, 33.23], [-1.64, -2.34, 33.22], [-3.95, -5.37, 31.53], [-0.77, -5.37, 31.55], [-1.85, -5.95, 31.58], [-6.04, -4.79, 31.55], [-1.27, -0.78, 49.02], [-3.38, -9.95, 49.21], [-4.47, -10.52, 49.2], [-2.3, -9.37, 49.21], [-4.71, -12.24, 47.55], [-1.54, -12.24, 47.38], [-2.55, -12.93, 47.36], [-4.23, -6.97, 47.38], [-1.28, -0.79, 45.63], [-3.4, -9.95, 45.67], [-4.37, -10.71, 45.67], [-2.43, -9.2, 45.68], [-4.72, -12.25, 43.89], [-1.55, -12.25, 43.89], [-2.49, -13.03, 43.89], [-4.3, -6.89, 43.89], [-1.28, -0.79, 42.11], [-3.4, -9.95, 42.11], [-4.34, -10.73, 42.11], [-2.45, -9.18, 42.11], [-4.72, -12.25, 40.33], [-1.55, -12.25, 40.33], [-2.49, -13.03, 40.32], [-4.3, -6.89, 40.33], [-1.28, -0.79, 38.54], [-3.4, -9.95, 38.54], [-4.34, -10.73, 38.54], [-2.45, -9.18, 38.55], [-4.72, -12.25, 36.76], [-1.55, -12.25, 36.76], [-2.49, -13.03, 36.76], [-4.3, -6.89, 36.76], [-1.29, -0.78, 35.0], [-3.4, -9.96, 35.0], [-4.36, -10.72, 34.98], [-2.44, -9.2, 35.0], [-4.73, -12.25, 33.15], [-1.55, -12.25, 33.21], [-2.53, -12.98, 33.2], [-4.27, -6.93, 33.24], [-6.55, -9.94, 31.52], [-3.37, -9.95, 31.54], [-4.45, -10.55, 31.52], [-2.3, -9.35, 31.57]], "largest_force_eV_per_A": 0.237}, "run_times": ["structure search with the learned potential PET-MAD and D3 (252 atoms): 903 s on 16 vCPUs (AMD EPYC).", "r²SCAN+rVV10 potentials and edges of a bulk crystal in our DFT code, 2 runs (4 to 6 atoms): 4 to 5 s each on 16 vCPUs (AMD EPYC, Intel Xeon).", "HSE06 band edges of a bulk crystal in our DFT code, 2 runs (4 to 6 atoms): 6 s each on 16 vCPUs (AMD EPYC).", "r²SCAN+rVV10 relaxation of a slab in our DFT code, 3 runs (120 to 252 atoms): 66 to 2,299 s each on 16 vCPUs (AMD EPYC).", "r²SCAN+rVV10 single point of a slab in our DFT code, 3 runs (120 to 252 atoms): 54 to 315 s each on 16 vCPUs (AMD EPYC, Intel Xeon)."]}